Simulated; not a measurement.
{"property": "segregation of a dopant, solute or vacancy to a planar fault", "host": "Mo", "host_structure": "bcc", "fault": "coherent twin boundary on (1 1 2)", "guest": "V on a site of Mo", "series": ["Guests on sites of Mo at the coherent twin boundary on (1 1 2) in bcc Mo"], "definition": "A segregation energy is that of the cell with the guest at a site, less that with it at the reference, 9.0 Å from the fault's middle. A negative one means that the fault binds the guest. The crystal is mirrored across the boundary.", "method": "r²SCAN, with plane waves and PAW, in a fixed periodic cell of 168 sites, in which the faults lie 18 Å apart and the guest 8.9 Å from its images. The learned potential PET-MAD, which knows no charge, relaxed 15 starts, with the guest or its neighbours pushed off each site. r²SCAN relaxed every atom, from each ideal site, keeping each start's symmetry, with each grain's centre held sideways, and also the joint centre of the two twin planes. The plane waves faded out smoothly about a cutoff of 450 eV, with Gaussian smearing of 0.2 eV, and energies are taken to zero width. It was relaxed on 4×4×1 k-points, and its energy is on 7×7×2. The DFT code's search for lower electronic states ran on each final structure, on the coarser mesh, and included magnetic ones. PBEsol and RPBE repeated the main sites as single points on r²SCAN's structures, at 360 and 360 eV. The structures were scaled by 0.993 for PBEsol and 1.008 for RPBE, which brings the pure host to that functional's own volume. There is no spin–orbit coupling, and no vibration or temperature. Neighbours are listed out to 3.33 Å, or to 1.22 times the nearest one's distance if that is more.", "known_errors": "These segregation energies haven't been checked against measurements. Wider or longer cells, or denser k-meshes, moved the energies of ten substitutional solutes in nonmagnetic elemental metals by 0.005 eV (5%) on average, and at most by 0.02. Larger cells weren't tried in compounds. A search with three times the starts and no symmetry changed one of 13 cases drawn at random, none of them an interstitial, by over 0.01 eV. That was Ni in TiN, by 0.06, which can leave its site in several directions. A metal's expansion is an estimate, corrected by the finer mesh's stress and a guessed stiffness, and can differ by 0.05 Å from its relaxed structure's.", "segregation_energy_on_the_site_nearest_the_fault's_middle_eV": {"r2SCAN": 0.139, "PBEsol": 0.147, "RPBE": 0.133}, "agreement": "The methods agree on the sign. They span 0.014, or 10% of their mean size.", "lowest_site_near_the_fault": {"height_ang": -2.61, "segregation_energy_eV": {"r2SCAN": 0.084, "PBEsol": 0.087, "RPBE": 0.08}}, "sites": [{"height_ang": 0.0, "segregation_energy_eV": {"r2SCAN": 0.139, "PBEsol": 0.147, "RPBE": 0.133}, "r2SCAN": {"without_the_guest": {"neighbours_ang": "2 Mo at 2.729, 2 Mo at 2.762, 4 Mo at 2.767, 4 Mo at 3.171, 2 Mo at 3.186", "bader_charge_e": 0.0}, "neighbours_ang": "1 Mo at 2.693, 1 Mo at 2.720, 6 Mo at 2.747, 6 Mo at 3.164", "move_off_the_site_ang": 0.01, "bader_charge_e": 0.73, "segregation_on_the_coarser_mesh_eV": 0.156}}, {"height_ang": -1.36, "segregation_energy_eV": {"r2SCAN": 0.125, "PBEsol": 0.132, "RPBE": 0.121}, "r2SCAN": {"without_the_guest": {"neighbours_ang": "1 Mo at 2.698, 3 Mo at 2.711, 2 Mo at 2.729, 2 Mo at 2.767, 1 Mo at 3.130, 2 Mo at 3.143, 2 Mo at 3.171", "bader_charge_e": -0.02}, "neighbours_ang": "1 Mo at 2.649, 2 Mo at 2.675, 2 Mo at 2.703, 1 Mo at 2.711, 2 Mo at 2.771, 1 Mo at 3.078, 2 Mo at 3.122, 2 Mo at 3.168", "move_off_the_site_ang": 0.04, "bader_charge_e": 0.7, "segregation_on_the_coarser_mesh_eV": 0.141}}, {"height_ang": -2.61, "segregation_energy_eV": {"r2SCAN": 0.084, "PBEsol": 0.087, "RPBE": 0.08}, "r2SCAN": {"without_the_guest": {"neighbours_ang": "2 Mo at 2.711, 1 Mo at 2.719, 2 Mo at 2.729, 2 Mo at 2.734, 1 Mo at 2.762, 4 Mo at 3.143, 1 Mo at 3.150, 1 Mo at 3.186", "bader_charge_e": 0.01}, "neighbours_ang": "1 Mo at 2.689, 2 Mo at 2.695, 1 Mo at 2.710, 3 Mo at 2.720, 1 Mo at 2.754, 2 Mo at 3.120, 3 Mo at 3.134, 1 Mo at 3.168", "move_off_the_site_ang": 0.01, "bader_charge_e": 0.74, "segregation_on_the_coarser_mesh_eV": 0.097}}, {"height_ang": -7.75, "segregation_energy_eV": {"r2SCAN": 0.002}, "r2SCAN": {"without_the_guest": {"neighbours_ang": "7 Mo at 2.728, 1 Mo at 2.735, 6 Mo at 3.150", "bader_charge_e": 0.0}, "neighbours_ang": "1 Mo at 2.704, 7 Mo at 2.714, 1 Mo at 3.130, 5 Mo at 3.136", "move_off_the_site_ang": 0.0, "bader_charge_e": 0.74, "segregation_on_the_coarser_mesh_eV": 0.005}}, {"height_ang": -9.04, "role": "the reference", "stands_at_eV": 0.0, "r2SCAN": {"without_the_guest": {"neighbours_ang": "8 Mo at 2.728, 6 Mo at 3.150", "bader_charge_e": 0.0}, "neighbours_ang": "2 Mo at 2.707, 6 Mo at 2.714, 6 Mo at 3.135", "move_off_the_site_ang": 0.0, "bader_charge_e": 0.74}}], "relaxation_volume_at_the_reference_from_the_cell's_pressure_r2SCAN_ang3": -2.4, "clean_fault_r2SCAN": {"energy_mJ_per_m2": 637, "expansion_along_the_normal_ang": 0.07, "volume_for_each_site_ang3": 15.7}, "perfect_crystal_r2SCAN": {"space_group": "Im-3m (229)", "unstrained_cell_to_which_the_indices_refer": {"a_ang": 3.151, "b_ang": 3.151, "c_ang": 3.151, "alpha": 90.0, "beta": 90.0, "gamma": 90.0}, "bulk_modulus_at_fixed_shape_and_sites_GPa": 272}, "structures_r2SCAN": {"about": "The atoms are those nearest the guest, in Å from it, with z along the fault's normal.", "cell_ang": [[0.0, -8.912, 0.0], [8.186, 4.456, 0.0], [0.0, 0.0, 36.151]], "at_a_height_of_0.0_ang": ["V 0.000 0.000 0.000", "Mo 2.693 0.000 0.000", "Mo -2.720 0.000 0.000", "Mo -0.909 0.000 -2.590", "Mo -0.909 0.000 2.590", "Mo 0.908 -2.217 -1.347", "Mo 0.908 -2.217 1.347", "Mo 0.908 2.217 -1.347", "Mo 0.908 2.217 1.347", "Mo 1.806 0.000 -2.598", "Mo 1.806 0.000 2.598", "Mo -1.808 2.220 -1.348", "Mo -1.808 2.220 1.348", "Mo -1.808 -2.220 -1.348", "Mo -1.808 -2.220 1.348", "Mo -0.015 -4.456 0.000", "Mo 3.641 -2.228 -1.352", "Mo 3.641 -2.228 1.352", "Mo 3.641 2.228 -1.352", "Mo 3.641 2.228 1.352", "Mo -3.644 0.000 -2.606", "Mo -3.644 0.000 2.606", "Mo 0.012 -2.229 -3.890", "Mo 0.012 -2.229 3.890", "Mo 0.012 2.229 -3.890", "Mo 0.012 2.229 3.890"], "at_the_reference": ["V 0.000 0.000 0.000", "Mo -0.903 0.000 -2.552", "Mo 0.903 0.000 2.552", "Mo -0.906 2.218 1.275", "Mo 2.714 0.000 0.000", "Mo 0.906 2.218 -1.275", "Mo -0.906 -2.218 1.275", "Mo 0.906 -2.218 -1.275", "Mo -2.714 0.000 0.000", "Mo -1.813 0.000 2.555", "Mo 1.813 0.000 -2.555", "Mo -1.811 2.219 -1.276", "Mo 1.811 2.219 1.276", "Mo -1.811 -2.219 -1.276", "Mo 1.811 -2.219 1.276", "Mo 3.636 0.000 2.565", "Mo -3.636 0.000 -2.565", "Mo 0.004 2.228 3.853", "Mo -0.004 2.228 -3.853", "Mo 0.004 -2.228 3.853", "Mo -0.004 -2.228 -3.853", "Mo -3.638 -2.228 1.281", "Mo 3.638 2.228 -1.281", "Mo -3.638 2.228 1.281", "Mo 3.638 -2.228 -1.281", "Mo 0.000 -4.456 0.000"]}, "run_times": ["r²SCAN relaxation of the perfect crystal, in the DFT code (1 atoms): 13 s on 8 vCPUs (AMD EPYC).", "a search of a boundary's structures on the learned potential PET-MAD (28 atoms): 36 s on 16 vCPUs (Intel Xeon).", "r²SCAN relaxation of a fault, with single points of it and of the perfect crystal, in the DFT code, in which at least one calculation stopped for want of memory (28 atoms): 1,728 s on 16 vCPUs (AMD EPYC).", "a search of a guest's sites and forms on the learned potential PET-MAD (168 atoms): 44 s on 16 vCPUs (Intel Xeon).", "r²SCAN runs of the wide cell without a guest, in the DFT code, 2 runs (168 atoms): 200 to 1,948 s each on 16 vCPUs (AMD EPYC).", "r²SCAN relaxation and single point of a guest at one site, in the DFT code (168 atoms): 109 s on one H100.", "r²SCAN relaxation and single point of a guest at one site, in the DFT code, 5 runs (168 atoms): 2,176 to 2,581 s each on 32 vCPUs (AMD EPYC, Intel Xeon).", "PBEsol search for the perfect crystal's volume, in the DFT code (1 atoms): 5 s on 8 vCPUs (AMD EPYC).", "PBEsol single points on r²SCAN's structures, in the DFT code, 4 runs (168 atoms): 1,392 to 1,946 s each on 16 vCPUs (AMD EPYC).", "RPBE search for the perfect crystal's volume, in the DFT code (1 atoms): 6 s on 8 vCPUs (AMD EPYC).", "RPBE single points on r²SCAN's structures, in the DFT code, 4 runs (168 atoms): 1,346 to 2,239 s each on 16 vCPUs (AMD EPYC, Intel Xeon)."]}